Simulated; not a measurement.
{"series": "Adsorption of the hydrides of Si, P, S and Cl on β-Si₃N₄(0001) with 6.0 NH₂ and 6.0 NH per nm²", "what_changes": "the element", "about": "These values are gathered from the members' own records, and the series may have further members that aren't given here. A pair of members is compared in the methods that have both. The methods disagree on it if two put it in opposite orders, each by more than any stated margin, and it's otherwise too close to tell if one is within that margin. Signs are counted likewise. A percentage is null where the mean size is within the margin. Agreement between methods doesn't show that they're right.", "quantities": [{"quantity": "adsorption energy, in eV", "methods_and_checks": ["Plane-wave PAW DFT, with one adsorbate in a periodic slab's cell. A learned potential proposed the poses, r²SCAN+rVV10 relaxed the best, and the other functionals took its lowest structure, which they relaxed again on metals and left as it was elsewhere, so another form may be lower in them. Each value is for the lowest structure found in which the adsorbate stays whole, counted from the clean slab and the free adsorbate, and is negative for binding. A member that reacted in every start, or in effect in its lowest structure, is missing. Reactions weren't searched for and no barrier was calculated, so a member with no remark on a lower product may be only metastable too. Members can also differ in their cell, as each one's coverage shows, and unlike surfaces in their slab's thickness and in how fully they're ended."], "members": [{"member": "SiH4", "note": "0.7 per nm²; no bond to the surface; its class is unchecked against measurements", "r²SCAN+rVV10": -0.23, "rev-vdW-DF2": -0.18, "RPBE-D3": -0.23, "HSE06-D3": -0.29, "ωB97M-V": -0.27}, {"member": "PH3", "note": "0.7 per nm²; no bond to the surface; its class is unchecked against measurements", "r²SCAN+rVV10": -0.25, "rev-vdW-DF2": -0.21, "RPBE-D3": -0.24, "HSE06-D3": -0.3, "ωB97M-V": -0.26}, {"member": "H2S", "note": "0.7 per nm²; hydrogen-bonded; its class is unchecked against measurements", "r²SCAN+rVV10": -0.32, "rev-vdW-DF2": -0.28, "RPBE-D3": -0.33, "HSE06-D3": -0.36, "ωB97M-V": -0.28}, {"member": "HCl", "note": "0.7 per nm²; no bond to the surface; the search also met a lower product of a reaction, at -1.07 eV in r²SCAN+rVV10; its class is unchecked against measurements", "r²SCAN+rVV10": -0.14, "rev-vdW-DF2": -0.13, "RPBE-D3": -0.15, "HSE06-D3": -0.16, "ωB97M-V": -0.14}], "agreement": {"margin": 0.05, "all methods": {"on_each_member's_sign": {"agree": 4, "disagree": 0}, "on_each_pair's_order": {"agree": 2, "disagree": 0, "too_close_to_tell": 4}}, "rev-vdW-DF2 against r²SCAN+rVV10": {"on_each_member's_sign": {"agree": 4, "disagree": 0}, "on_each_pair's_order": {"agree": 4, "disagree": 0, "too_close_to_tell": 2}, "mean_difference": 0.035, "mean_absolute_difference_as_percent_of_the_mean_size": 14.9, "mean_absolute_difference_in_changes_between_members_as_percent_of_their_mean_size": 21.4}, "RPBE-D3 against r²SCAN+rVV10": {"on_each_member's_sign": {"agree": 4, "disagree": 0}, "on_each_pair's_order": {"agree": 5, "disagree": 0, "too_close_to_tell": 1}, "mean_difference": -0.0025, "mean_absolute_difference_as_percent_of_the_mean_size": 3.2, "mean_absolute_difference_in_changes_between_members_as_percent_of_their_mean_size": 12.5}, "HSE06-D3 against r²SCAN+rVV10": {"on_each_member's_sign": {"agree": 4, "disagree": 0}, "on_each_pair's_order": {"agree": 5, "disagree": 0, "too_close_to_tell": 1}, "mean_difference": -0.0425, "mean_absolute_difference_as_percent_of_the_mean_size": 18.1, "mean_absolute_difference_in_changes_between_members_as_percent_of_their_mean_size": 23.2}, "ωB97M-V against r²SCAN+rVV10": {"on_each_member's_sign": {"agree": 4, "disagree": 0}, "on_each_pair's_order": {"agree": 3, "disagree": 0, "too_close_to_tell": 3}, "mean_difference": -0.0025, "mean_absolute_difference_as_percent_of_the_mean_size": 9.6, "mean_absolute_difference_in_changes_between_members_as_percent_of_their_mean_size": 44.6}}}]}